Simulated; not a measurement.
{"formula": "Li4IrO5", "space_group": "P-1", "property": "magnetic ordering temperature, exchange couplings and magnons", "method": {"name": "r²SCAN linear response, with a classical Monte Carlo", "program": "The DFT code and UppASD 6.0.2"}, "notes": ["These values belong to the calculated collinear order, which may well not be the real one, and another order would have others.", "The spins are turned slightly, with all the electrons free to relax, and the energy is mapped on E = −Σ J e·e over pairs of unit vectors, so a positive J favours parallel spins.", "The model leaves out anisotropy, which can hold a collinear order against a small gain.", "The Curie–Weiss temperature is much rougher than an ordering temperature, and can have the wrong sign where couplings compete.", "A coupling's neighbours are the number of such pairs that an atom of its first site has, on average.", "With the same couplings, quantum spins S would have mean-field and Curie–Weiss temperatures (S + 1)/S times as large as these classical ones.", "An element's sites are numbered as they come in the structure.", "The values leave out spin–orbit coupling.", "The remaining notes are on the crystal's structure and ground state.", "With spin–orbit coupling a gap in r²SCAN is usually too narrow, so it needn't be nearer the real one than the gap without.", "The magnetic orders were compared without spin–orbit coupling, which is strong on Ir, and can change which is lowest.", "r²SCAN can choose the wrong magnetic order, or give one to a crystal that really has none."], "caution": "Some of these results are doubtful; see the notes after them.", "structure": {"cell": {"a": 5.037, "b": 5.068, "c": 7.695, "alpha": 108.48, "beta": 101.61, "gamma": 101.19}, "sites": [["Li", "1a", 0, 0, 0], ["Li", "1f", 0.5, 0, 0.5], ["Li", "2i", 0.0752, 0.1965, 0.6926], ["Li", "2i", 0.1975, 0.3928, 0.3949], ["Li", "2i", 0.2798, 0.5993, 0.1015], ["Ir", "2i", 0.3928, 0.788, 0.7869], ["O", "2i", 0.0693, 0.6062, 0.8451], ["O", "2i", 0.1645, 0.8093, 0.5678], ["O", "2i", 0.2742, 0.011, 0.2515], ["O", "2i", 0.3689, 0.1759, 0.9573], ["O", "2i", 0.4478, 0.4281, 0.6634]], "relaxed_in": "r²SCAN", "starting_structure": "a guess, made by putting other elements into another crystal's structure, and relaxing or resizing it with learned potentials"}, "values": {"neel_temperature_K": null, "mean_field_temperature_K": null, "curie_weiss_temperature_K": -179, "model_keeps_the_order": false, "magnon_bandwidth_meV": null, "mean_spins_with_what_they_induce_μB": {"Ir": 2.85}, "chief_couplings": [{"pair": "Ir–Ir", "distance_Å": 3.12, "neighbours": 1, "spins": "opposed", "J_meV": -7.4}, {"pair": "Ir–Ir", "distance_Å": 4.9, "neighbours": 1, "spins": "parallel", "J_meV": -8.5}, {"pair": "Ir–Ir", "distance_Å": 4.91, "neighbours": 1, "spins": "opposed", "J_meV": -9.3}, {"pair": "Ir–Ir", "distance_Å": 5.04, "neighbours": 2, "spins": "opposed", "J_meV": -5.1}, {"pair": "Ir–Ir", "distance_Å": 5.07, "neighbours": 2, "spins": "parallel", "J_meV": -1.6}, {"pair": "Ir–Ir", "distance_Å": 5.68, "neighbours": 1, "spins": "opposed", "J_meV": -3.8}]}, "ground_state": {"method": "r²SCAN", "program": "dft", "energy_above_hull_meV_per_atom": 0, "magnetic_order": "antiferromagnetic"}, "notes_on_the_results": {"notes": ["In this calculation it is an insulator. The moments on O1 (0.26 μB), O2 (0.28 μB), O3 (0.26 μB) and O5 (0.30 μB) count as induced, and not as spins. Induced moments are by Hirshfeld's partitioning.", "All of one atom's couplings add up to: Ir +20.5 meV. In such a sum each counts as positive where it favours this order. The model fades them out between 7 and 14 Å, and each sum is of the faded ones, though the chief couplings are given whole. In the model, parallel spins lie 33 meV per spin above this order, with the structure held.", "Cooled in UppASD, the model ends in a spiral or canted state, 1.7 meV per spin below this order. That gain is 14.3% of the cooled state's energy. In that state the Ir–Ir pairs at 4.90 Å that are parallel in this order have a mean cosine of −0.43, and the Ir–Ir pairs at 4.91 Å that are opposed in this order have a mean cosine of −0.43.", "In a classical Monte Carlo (UppASD) the cooled state orders at 41 K, against 92 K in mean field. Since that state isn't the collinear order that was calculated, neither of its temperatures is given as a value. Couplings from small turns may not hold so far from the calculated order, so they suggest only that turning some spins would lower it.", "The response is on a k-mesh of 105 points, with a smearing of 0.05 eV.", "The remaining notes are on the crystal's structure and ground state.", "Without a U, the gap in r²SCAN of a compound with moments on an open d shell can be several times too narrow."]}, "run_times": {"this_property": ["r²SCAN single point (40 atoms, 60 k-points, spin-polarised, light settings): 16 s on 16 vCPUs (Intel Xeon).", "r²SCAN single point with exchange couplings (40 atoms, 105 k-points, spin-polarised): 15 min on 16 vCPUs (Intel Xeon).", "UppASD, classical Heisenberg Monte Carlo temperature scan with the model's ground state (4 spins and 244 couplings per cell, supercells of some thousands of spins): 80 s on 2 vCPUs (AMD EPYC).", "Together these used 4.0 vCPU-hours."]}}